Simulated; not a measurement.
{"property": "local vibrational modes of a defect", "host": "α-Al₂O₃", "formula": "Al2O3", "defect": "Zr on a site of Al paired with an interstitial H", "symbol": "Zr_Al–H_i", "charge": "-2", "space_group_of_the_host": "R-3c", "series": ["Local modes of an interstitial H paired with another defect, in α-Al₂O₃", "Local modes of Zr_Al–H_i in α-Al₂O₃, by charge", "Local modes of Zr_Al–H_i(-2) across hosts"], "method": "Every value is calculated by DFT, and not measured, in the plane-wave PAW program VASP 6.6.1, and is in the meta-GGA r²SCAN unless it's under another method's name. The cell has 80 sites, on the lattice of r²SCAN in our DFT code, with one mean-value k-point, a cutoff of 500 eV and the PAW files Al, H_GW, O_GW_new and Zr_sv_GW. Its charge has a uniform background, and its forces no correction for that. Each run began with a rough one in PBEsol, from neutral atoms, whose mismatch in charge can set off a BRMIX warning there. The form and spin that it starts from were the lowest at this charge in HSE06, in a search of many sites, shapes and spins in our DFT code, on an earlier build, in which this charge is stable for some Fermi levels. That leaves out states whose carrier spreads into the host's bands. Such a search misses a lower form in about 4% of cases. r²SCAN relaxed that start, and moved the light atom (H#1) by ±0.02 Å along three axes. The other force constants began as the perfect supercell's in r²SCAN, with guessed springs for new bonds. Those that a local mode needs were then calculated, by further moves along it, until at least 95% of it lay along calculated moves. That analysis is by our own code. To compare methods, the screened hybrid HSE06 and the GGAs PBEsol and RPBE were each set to relax the defect in that cell, and to move it there along the highest of those modes, up to three (only the highest of a degenerate set), allowing for a small change in their shape. All keep that one lattice. Each method's own would change its values. A stretch's anharmonic levels solve Schrödinger's equation on r²SCAN's curve along that mode alone. That leaves out its coupling to bends, rotation and the neighbours' own motion, which matters most for H between two atoms or in a strong hydrogen bond. There is no dispersion term, spin–orbit coupling, temperature or zero-point expansion of the lattice.", "lab_check": "For modes of H, r²SCAN passed a check against 43 measured lines, mostly stretches, in Si, Ge, III–V and II–VI compounds and oxides. Taking the anharmonic fundamental where one is given, it was 3.3% off on average and 12% at worst, and its changes between defects in one host were 15% off, with the right sign in all 61 that were over 3%. Ten of those stretches have only a harmonic value, which was 5% too high on average. With the same anharmonic shifts, HSE06 was about 4% off (mostly too high), PBEsol 6% (mostly too low) and RPBE 3%. Over both H and heavier atoms, 45 isotope shifts were 4.6% off. Most of the measured lines were read in abstracts, reviews and tables, and no mode in a gap of the host's bands was among them.", "known_error": "In 95 defects in oxides, nitrides and other crystals with wide gaps, a cell of about twice this size changed local modes by 0.5% on average and 2.6% at most, but for one that relaxed otherwise. A 2×2×2 k-mesh changed those of about 120 defects by 0.2% on average and 3% at most. Harder PAW files at 950 eV changed 115 defects' modes by 0.5% on average and 7% at most. Moving every atom changed three defects' by at most 0.2%. A mode near a band's edge can count as local in one cell and not in another, and one can be missed if it's weakly localised, above all in a gap, or if it lies mostly on a displaced neighbour. Under 1,000 cm⁻¹ HSE06's values, which come from its forces, are now and then rough. ", "definitions": "A local mode here lies outside the perfect crystal's phonon bands (over 1% above their top, or in a gap and 2.5% clear of them), and has at least 30% of its kinetic energy on the light atoms and their neighbours. The defect's other atoms may have modes of their own, which are given apart, and only where they were calculated and lie over 2% above the bands. The point group is that of the atoms within about 3 Å of the defect, to 0.05 Å. Modes that it makes degenerate are given as one, at their mean, since the cell's shape and its k-points can split them, and can lower the point group too. Wavenumbers are harmonic unless they're called anharmonic, and are for each element's commonest isotope. Whether a mode shows in infrared absorption or Raman scattering isn't calculated. A light atom's force constants and own wavenumbers are with every other atom held, along its three principal axes, and aren't lines of a spectrum. Its quartiles are those of the wavenumbers among which its kinetic energy along that axis is shared once all atoms move. Inside the host's bands these are rough, since they rest mostly on the perfect crystal's force constants, and are no sharp lines. A small v is a vacancy.", "notes": ["In the search this charge was stable over less than 0.15 eV of Fermi levels in HSE06 and not stable in r²SCAN, so it may not occur in equilibrium."], "structure_in_r²SCAN": {"shape": "One H lies between the sites, with 1 Al at 1.62 Å and 1 Zr at 1.78 Å. One Zr lies on a 6-fold site of Al, with 1 H at 1.78 Å and 6 O at 2.13 to 2.26 Å. Those two atoms are 1.78 Å apart.", "point_group": "C3", "atoms_Å": {"H#1": "0.000 0.000 0.000", "Al#2": "0.002 0.003 1.621", "Zr#3": "0.001 0.003 -1.776"}, "largest_force_left_eV/Å": 0.009}, "electrons_in_r²SCAN": {"net_spin_μB": 2, "moments_in_the_atoms'_spheres_μB": {"Zr#3": 0.98}, "least_gap_within_one_spin_at_the_k_point_eV": 1.42, "energies_of_other_net_spins_above_it_unrelaxed_eV": {"0 μB, with every electron paired (opposed spins weren't tried, and may lie lower)": 1.07, "4 μB": 5.83}}, "top_of_the_host's_phonon_bands_in_r²SCAN": "877 cm⁻¹, from the force constants of a perfect cell of 190 sites. Those lack the long-range field of the longest longitudinal optical waves, which may lie higher, or in a gap. Without that field a gap among the optical bands can also close, and a mode in it then isn't listed.", "local_modes": [{"r²SCAN_wavenumber_cm⁻¹": 2414, "degeneracy": 1, "lies": "175% above the host's phonon bands", "motion": "H#1 moves to and fro between Al#2 and Zr#3, lengthening one distance as it shortens the other: an asymmetric stretch.", "shares_of_its_kinetic_energy": {"H#1": 0.99}, "moves_for_a_longest_of_1": {"H#1": "0.00 0.00 -1.00"}, "changes_of_bonds_with_those_moves": {"H#1–Al#2": 1.01, "H#1–Zr#3": -1.01}, "direction_of_H#1's_move": "0° from the c axis", "isotopes_in_r²SCAN": [{"change": "D in place of H at H#1", "wavenumber_cm⁻¹": 1717, "shift_cm⁻¹": -696.3, "ratio_of_H's_to_D's": 1.405}], "anharmonic_in_r²SCAN": {"fundamental_cm⁻¹": "not given, as the stretch pulls on the neighbours too hard for one coordinate to describe it, which makes its harmonic value rough too", "change_in_Al#2–H#1_in_Å_and_energy_in_eV": ["-0.301 1.074", "-0.151 0.248", "0.000 0.000", "0.151 0.249", "0.301 1.074"]}, "by_method_cm⁻¹": {"r²SCAN": 2414, "HSE06": 2397, "PBEsol": 2352, "RPBE": 2384}, "methods'_range_as_%_of_their_mean": 2.6}, {"r²SCAN_wavenumber_cm⁻¹": 1151, "degeneracy": 2, "split_in_this_cell_into_cm⁻¹": [1152, 1150], "lies": "31% above the host's phonon bands", "motion": "H#1 moves across its bonds to Al#2 and Zr#3: a bend, or wag.", "shares_of_its_kinetic_energy": {"H#1": 0.91}, "isotopes_in_r²SCAN": [{"change": "D in place of H at H#1", "no_value": "It then mixes with other modes, or no longer counts as local."}], "by_method_cm⁻¹": {"r²SCAN": 1152, "HSE06": 1135, "PBEsol": 1057, "RPBE": 1085}, "methods'_range_as_%_of_their_mean": 8.5}], "light_atoms_in_r²SCAN": [{"atom": "H#1", "neighbours_Å": {"Al#2": 1.621, "Zr#3": 1.776}, "angle_between_them_°": 180, "principal_axes": [{"axis": "0.00 0.00 1.00", "force_constant_eV/Å²": 21.4, "own_wavenumber_cm⁻¹": 2401, "quartiles_cm⁻¹": [2410, 2410, 2410]}, {"axis": "0.98 0.21 0.00", "force_constant_eV/Å²": 4.54, "own_wavenumber_cm⁻¹": 1106, "quartiles_cm⁻¹": [1150, 1150, 1150]}, {"axis": "-0.21 0.98 0.00", "force_constant_eV/Å²": 4.53, "own_wavenumber_cm⁻¹": 1105, "quartiles_cm⁻¹": [1150, 1150, 1150]}], "harmonic_zero_point_energy_saved_by_D_meV": 83}], "bonds_by_method_Å": {"H#1–Al#2": {"r²SCAN": 1.621, "HSE06": 1.623, "PBEsol": 1.649, "RPBE": 1.632}}, "host_crystal": {"primitive_cell_Å": ["-4.7596 0.0000 0.0000", "2.3798 -4.1219 0.0000", "-2.3798 1.3740 4.3321"], "supercell_matrices": {"80 sites": [[-2, -2, 0], [-2, 0, 0], [0, 0, -2]]}}, "run_times": ["r²SCAN relaxation, force constants and local modes, in VASP, in the small cell (81 atoms): 1,913 s on 16 vCPUs (AMD EPYC).", "HSE06 relaxation and displacements, in VASP, in the small cell (81 atoms): 1,720 s on 32 vCPUs (AMD EPYC).", "PBEsol relaxation and displacements, in VASP, in the small cell (81 atoms): 475 s on 16 vCPUs (AMD EPYC).", "RPBE relaxation and displacements, in VASP, in the small cell (81 atoms): 431 s on 16 vCPUs (AMD EPYC).", "r²SCAN single point at another spin, in VASP, in the small cell, begun again by direct minimisation as density mixing had failed (81 atoms): 543 s on 16 vCPUs (AMD EPYC).", "r²SCAN single point at another spin, in VASP, in the small cell (81 atoms): 162 s on 16 vCPUs (AMD EPYC)."]}